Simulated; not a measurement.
{"material": "Fm-3m LaAs(100) on P4/nmm BaHI(001)", "family": "junctions of semiconductors and insulators", "design": {"substrate": "BaHI", "film": "LaAs", "fit": 1}, "method": "Our DFT code. r²SCAN+rVV10 with PAW at 480 eV and a dipole correction, on two stoichiometric slabs that meet at one interface, in vacuum. A metal's slab is about 12 Å thick, and another's about 18 to 22 Å, or less in the densest crystals. The learned potential PET-MAD, with D3, thins the strained film, relaxes each slab's far face, and searches the placings of a few stored endings. It moves a magnetic metal, and some other magnets, only as a whole, and those thin as a usual metal does. For up to three pairs of endings, DFT then relaxes up to 6 Å on each side of the interface, with the rest of the film rigid, and the same atoms of each slab alone. The values are those of the pair with the highest work of separation less the cost of its two cuts, which is the potential's less what the bare slabs gain in DFT. Band edges are the unstrained bulk crystals' in HSE06, plus spin–orbit shifts from r²SCAN in VASP where an element is as heavy as Cu (in a magnet, only with Se, Br, Te or I). They are lined up by the atoms' potentials in each slab's middle, and followed to the interface along any field there. Where a metal's carriers enter r²SCAN's own bands, they are read just behind the relaxed atoms. The crystals were relaxed once beforehand in VASP's r²SCAN+rVV10, and PET-MAD ranked their faces.", "check_against_measurements": {"summary": "The valence offsets were compared with published measurements on 103 pairs, whatever face was measured, and the conduction offsets on 40, many of them derived from measured gaps. They were 0.91 and 0.93 eV off (root mean square). Half of the valence offsets were within 0.38 eV, but 19 missed by over 1 eV, and the worst by 3.9 eV. Sorted afterwards, those with a face that is said to be made neutral by a partly filled plane, or with a warning of a field, did no better than predicting no change, and those with a gap of over 6 eV were about 1.2 eV off. The work and the dipole are unchecked. About a fifth of the library was added after this comparison: most of its magnets, ordered alloys and semimetals, every crystal of over 24 atoms, and those with Pr, Nd or a noble gas.", "properties": {"valence offset": {"bar": "missed, with a mean error in a change of 0.92 eV, against a bar of 0.35 and 1.76 for predicting no change", "least_change_taken_as_resolved": "0.95 eV"}, "conduction offset": {"bar": "missed, with a mean error in a change of 0.70 eV, against a bar of 0.35 and 1.42 for predicting no change", "least_change_taken_as_resolved": "0.95 eV"}}}, "known_limit": "Our DFT code often warns that a k-mesh, which is shifted off Γ, lacks the crystal's symmetry. For 107 bulk crystals with that warning, the HSE06 gaps were within 0.1 eV of VASP's. Its effect on the slabs is untested.", "no_result": "LaAs has no gap in HSE06 with spin–orbit coupling.", "run_times": ["structure search with the learned potential PET-MAD and D3 (152 atoms): 75 s on 16 vCPUs (AMD EPYC).", "r²SCAN+rVV10 potentials and edges of a bulk crystal in our DFT code, 2 runs (2 to 6 atoms): 5 s each on 16 vCPUs (AMD EPYC, Intel Xeon).", "HSE06 band edges of a bulk crystal in our DFT code, 2 runs (2 to 6 atoms): 5 to 8 s each on 16 vCPUs (AMD EPYC)."]}